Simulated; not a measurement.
{"material": "P-3m1 PtTe₂(0001) on Imma MgB₇(001)", "family": "metals on semiconductors and insulators", "design": {"substrate": "MgB7", "film": "PtTe2", "fit": 1}, "method": "One abrupt interface between two stoichiometric slabs in vacuum, at 0 K, with the film strained to the substrate. Indices are on the axes of each space group's standard setting. Each crystal was relaxed beforehand in r²SCAN+rVV10 in VASP. The learned potential PET-MAD ranked its faces and endings, and with D3 chose the arrangement, and but for magnetic metals and some other magnets set the film's thinning and inner displacements and each slab's far face, which DFT holds as they are. r²SCAN+rVV10 in our DFT code (PAW, 480 eV, dipole correction) relaxed up to 6 Å on each side of the interface, and the same atoms of each slab alone, for up to three pairs of endings. The values are those of the pair with the highest work of separation less the cost of its two cuts, which is the potential's less what the bare slabs gain in DFT. Band edges are those of the unstrained bulk crystals in HSE06, plus any spin–orbit shift from r²SCAN in VASP, lined up by the atoms' potentials in each slab's middle, and followed to the interface along any field there.", "check_against_measurements": {"summary": "The barriers were compared with published measurements on 249 pairs, whatever face was measured and with a pair's two barriers related by its measured gap, and were 0.45 eV off for electrons and 0.53 for holes (root mean square), with the largest misses on wide gaps. Their differences between two substrates under one metal beat predicting none, though for electrons only narrowly without the gaps of over 5 eV, but those between two metals on one substrate didn't: they were 0.44 eV off against 0.38, though 70% of those measured at 0.2 eV or more had the right sign. The works were compared with those of 62 pairs, mostly from liquid drops on ceramics or glass and then raised by 28% (the median by which the solid metals' calculated surface energies exceed their liquids' measured surface tensions), and were 0.76 J/m² too high on average, most of all on nitrides, SiC and diamond, and their differences were worse than predicting none (1.04 against 0.54 J/m²). The dipole is unchecked. Where two metals' barriers were calculated to differ by 0.65 eV or more, the measured difference was typically a third of that, so a ranking of metals is the calculation's, and may not hold in real contacts. The 25 electron barriers that were calculated at 0.6 eV or less, with 1.5 eV or more for holes, were 0.5 eV too low on average. About a fifth of the library was added after this comparison: most of its magnets, ordered alloys and semimetals, every crystal of over 24 atoms, and those with Pr, Nd or a noble gas. Eleven electron barriers with those metals, seven of them Cr's, were then 0.77 eV off, or 0.43 without Cr on BN, which was 2.2 eV too low. Three more were stopped unfinished.", "properties": {"electron barrier": {"bar": "missed, with an error in a change of substrate of 0.63 eV, against a bar of 0.40 and 1.31 for predicting no change", "least_change_taken_as_resolved": "0.65 eV"}, "hole barrier": {"bar": "missed, with an error in a change of substrate of 0.80 eV, against a bar of 0.40 and 1.71 for predicting no change", "least_change_taken_as_resolved": "0.8 eV"}}, "failed": {"a barrier's change between two metals on one substrate": "an error of 0.44 eV, against a bar of 0.40 and 0.38 for predicting no change", "work of separation": "an error in a change of 1.04 J/m², against a bar of 0.45 and 0.54 for predicting no change"}}, "known_limit": "Against measurements of liquid metals on crystals with a gap, this method's works of separation did worse than predicting no change. They are those of ideal, clean faces, and can be many times the measured ones, above all on diamond, SiC and nitrides. Our DFT code often warns that a k-mesh, which is shifted off Γ, lacks the crystal's symmetry. For 107 bulk crystals with that warning, the HSE06 gaps were within 0.1 eV of VASP's. Its effect on the slabs is untested.", "warnings": ["Only those faces of MgB₇ that have small cells were tried, so it may have one of lower energy.", "Nothing tests how far the two crystals would react in time, or whether this interface could be grown. Other faces, endings or oxygen contents can give very different values."], "caution": "Some of these results are doubtful; see the notes after them.", "substrate": {"formula": "MgB7", "space_group": "Imma", "lattice_lengths_A": [5.954, 10.416, 8.092], "face": "(001)", "cells_in_the_ending": 1, "outer_planes_before_relaxing": "Mg, B₆ at 0.7 Å, MgB₂ at 1.0 Å, B₆ at 1.7 Å (the cut goes through a plane of Mg₂, and leaves it partly filled, with Mg)", "on_the_relaxed_bare_face": "each element's outermost atom lies at a depth of 0.0 Å for Mg and 0.8 Å for B", "hse06_gap_eV": 2.15, "r2scan_rvv10_gap_without_spin_orbit_coupling_eV": 1.67, "spin_orbit_coupling_included": false, "bare_ionisation_energy_eV": 5.39, "bare_electron_affinity_eV": 3.24}, "film": {"formula": "PtTe2", "space_group": "P-3m1", "lattice_lengths_A": [4.042, 4.042, 5.304], "face": "(0001)", "cells_in_the_ending": 1, "outer_planes_before_relaxing": "Te, Pt at 1.4 Å, Te at 2.7 Å", "on_the_relaxed_bare_face": "each element's outermost atom lies at a depth of 0.0 Å for Te and 1.4 Å for Pt", "note": "The lattice lengths are the unstrained crystal's, and the bare levels the strained film's.", "bare_work_function_eV": 4.46}, "fit": "9 cells of PtTe₂(0001) on 2 of MgB₇(001), with [2-1-10] along [100], in 124.0 Å² and 337 atoms; the film is strained by −0.8% and −1.8% in the plane and +2.3% along its normal", "values": {"electron_barrier_eV": 0.63, "hole_barrier_eV": 1.53, "work_of_separation_J_per_m2": 1.11, "shortest_distance_across_A": 2.27, "interface_dipole_eV": 0.6}, "standard_errors": {}, "definitions": {"electron_barrier_eV": "The substrate's conduction edge less the Fermi level.", "hole_barrier_eV": "The Fermi level less the substrate's valence edge.", "work_of_separation_J_per_m2": "The energy to part the interface into two relaxed slabs, with the film still strained.", "shortest_distance_across_A": "The shortest distance between an atom of the substrate and one of the film.", "interface_dipole_eV": "How far joining raises the film's levels against the substrate's, from where a common vacuum level puts them."}, "search": ["the learned potential PET-MAD, with D3's dispersion, relaxed 32 placings, and has a work of separation of 1.29 J/m² for this one", "MgB₇ ends, before relaxing and in one cell of its face, in Mg, B₆ at 0.7 Å, MgB₂ at 1.0 Å, B₆ at 1.7 Å (the cut goes through a plane of Mg₂, and leaves it partly filled, with Mg)", "PtTe₂ ends, before relaxing and in one cell of its face, in Te, Pt at 1.4 Å, Te at 2.7 Å"], "other_endings": [], "bonding": "shortest distance across 2.27 Å (Te–B, the film's atom first); contacts within 1.17 times their covalent radii and 0.7 Å of both atoms' shortest: Te–B 7.3 per nm² at 2.27–2.42 Å, Te–Mg 5.6 per nm² at 2.66–2.78 Å, Pt–Mg 1.6 per nm² at 2.83–3.03 Å", "structure": {"cell_A": [[-11.909, 0.0, 0.0], [-5.954, -10.416, 0.0], [0.0, 0.0, 44.8]], "symbols": "Mg B B B B B B Mg B B B B B B B B B B B B B B B B Mg B B B B B B Mg Mg B B B B B B Mg B B B B B B B B B B B B B B B B Mg B B B B B B Mg Mg B B B B B B Mg B B B B B B B B B B B B B B B B Mg B B B B B B Mg Mg B B B B B B Mg B B B B B B B B B B B B B B B B Mg B B B B B B Mg Mg B B B B B B Mg B B B B B B B B B B B B B B B B Mg B B B B B B Mg Mg B B B B B B Mg B B B B B B B B B B B B B B B B Mg B B B B B B Mg Mg B B B B B B Mg B B B B B B B B B B B B B B B B Mg B B B B B B Mg Mg B B B B B B Mg B B B B B B B B B B B B B B B B Mg B B B B B B Mg Te Pt Te Te Pt Te Te Pt Te Te Pt Te Te Pt Te Te Pt Te Te Pt Te Te Pt Te Te Pt Te Te Pt Te Te Pt Te Te Pt Te Te Pt Te Te Pt Te Te Pt Te Te Pt Te Te Pt Te Te Pt Te Te Pt Te Te Pt Te Te Pt Te Te Pt Te Te Pt Te Te Pt Te Te Pt Te Te Pt Te Te Pt Te", "substrate_atoms": 256, "positions_from_the_learned_potential_A": [[-7.69, -7.81, 6.71], [-8.93, -9.62, 7.31], [-8.94, -6.0, 7.31], [-9.78, -0.63, 7.47], [-8.1, -4.56, 7.48], [-8.1, -0.65, 7.48], [-9.78, -4.58, 7.48], [-5.89, -2.63, 7.57], [-11.89, -6.98, 7.94], [-5.94, -8.64, 7.94], [-7.4, -9.6, 8.24], [-10.45, -6.06, 8.22], [-10.45, -9.56, 8.22], [-7.41, -6.03, 8.24], [-8.94, -1.75, 8.55], [-8.94, -3.46, 8.55], [-8.94, -8.67, 8.83], [-8.94, -6.96, 8.83], [-10.45, -0.8, 9.06], [-7.42, -4.39, 9.06], [-7.42, -0.82, 9.06], [-10.45, -4.41, 9.06], [-11.91, -3.69, 9.63], [-11.91, -1.53, 9.63], [-5.9, -7.81, 10.08], [-8.0, -9.74, 9.97], [-9.86, -5.89, 9.96], [-9.86, -9.74, 9.96], [-8.01, -5.89, 9.97], [-8.93, -0.83, 10.11], [-8.93, -4.38, 10.11], [-10.41, -2.6, 10.71], [-7.45, -2.6, 10.72], [-11.91, -4.34, 11.3], [-11.91, -0.86, 11.3], [-6.89, -5.87, 11.4], [-10.97, -9.76, 11.4], [-10.97, -5.87, 11.4], [-6.9, -9.75, 11.4], [-8.93, -7.81, 11.62], [-8.93, -1.48, 11.79], [-8.93, -3.73, 11.79], [-10.44, -4.39, 12.36], [-7.43, -0.81, 12.36], [-7.43, -4.39, 12.36], [-10.44, -0.81, 12.36], [-11.91, -6.94, 12.52], [-11.91, -8.68, 12.52], [-11.91, -3.48, 12.92], [-11.91, -1.73, 12.92], [-7.43, -6.02, 13.08], [-10.44, -9.6, 13.08], [-10.44, -6.02, 13.08], [-7.43, -9.6, 13.08], [-8.93, -8.94, 13.65], [-8.93, -6.68, 13.65], [-8.93, -2.6, 13.82], [-10.98, -4.54, 14.04], [-6.88, -0.67, 14.04], [-6.88, -4.54, 14.04], [-10.98, -0.67, 14.04], [-11.91, -6.07, 14.15], [-5.95, -9.56, 14.15], [-7.44, -7.81, 14.74], [-10.42, -7.81, 14.74], [-8.93, -9.56, 15.34], [-8.93, -6.07, 15.34], [-9.86, -0.67, 15.45], [-8.0, -4.54, 15.45], [-8.0, -0.67, 15.45], [-9.86, -4.54, 15.45], [-5.95, -2.6, 15.67], [-11.91, -6.68, 15.83], [-11.91, -8.94, 15.83], [-7.46, -9.6, 16.41], [-10.4, -6.02, 16.41], [-10.4, -9.6, 16.41], [-7.46, -6.02, 16.41], [-8.93, -1.73, 16.57], [-8.93, -3.48, 16.57], [-8.93, -8.68, 16.97], [-8.93, -6.94, 16.97], [-10.4, -0.81, 17.13], [-7.46, -4.39, 17.13], [-7.46, -0.81, 17.13], [-10.4, -4.39, 17.13], [-11.91, -3.73, 17.7], [-11.91, -1.48, 17.7], [-11.71, -7.81, 17.88], [-8.0, -9.76, 18.08], [-9.87, -5.86, 18.12], [-9.87, -9.76, 18.09], [-8.0, -5.85, 18.09], [-8.94, -0.87, 18.18], [-8.94, -4.35, 18.22], [-10.43, -2.61, 18.81], [-7.46, -2.62, 18.77], [-11.91, -4.34, 19.42], [-11.92, -0.85, 19.4], [-6.9, -5.86, 19.51], [-10.97, -9.76, 19.51], [-10.97, -5.85, 19.58], [-6.9, -9.75, 19.49], [-8.67, -7.79, 19.38], [-8.94, -1.51, 19.88], [-8.95, -3.7, 19.96], [-10.45, -4.38, 20.58], [-7.46, -0.79, 20.37], [-7.41, -4.44, 20.52], [-10.42, -0.77, 20.41], [-5.95, -6.96, 20.52], [-11.94, -8.65, 20.58], [-11.97, -3.46, 21.07], [-11.88, -1.67, 21.06], [-7.43, -6.09, 21.25], [-10.44, -9.59, 21.22], [-10.46, -6.02, 21.33], [-7.42, -9.49, 21.22], [-8.91, -8.68, 21.49], [-8.92, -6.95, 21.57], [-8.22, -2.62, 21.83], [-11.21, -4.59, 22.21], [-6.94, -0.54, 21.98], [-6.68, -4.68, 22.16], [-10.91, -0.46, 22.04], [-12.09, -6.1, 22.21], [-5.86, -9.35, 22.1], [-10.66, -7.93, 22.71], [-13.64, -7.81, 6.71], [-14.89, -9.62, 7.31], [-14.89, -6.0, 7.31], [-3.82, -0.63, 7.47], [-14.05, -4.56, 7.48], [-2.14, -0.65, 7.48], [-3.83, -4.58, 7.48], [-11.84, -2.63, 7.57], [-5.94, -6.98, 7.94], [-11.89, -8.64, 7.94], [-13.36, -9.6, 8.24], [-4.5, -6.06, 8.22], [-16.41, -9.56, 8.22], [-13.36, -6.03, 8.24], [-2.98, -1.75, 8.55], [-2.99, -3.46, 8.55], [-14.89, -8.67, 8.83], [-14.89, -6.96, 8.83], [-4.49, -0.8, 9.06], [-13.38, -4.39, 9.06], [-1.47, -0.82, 9.06], [-4.49, -4.41, 9.06], [-5.96, -3.69, 9.63], [-5.96, -1.53, 9.63], [-11.86, -7.81, 10.08], [-13.96, -9.74, 9.97], [-3.91, -5.89, 9.96], [-15.82, -9.74, 9.96], [-13.96, -5.89, 9.97], [-2.98, -0.83, 10.11], [-2.98, -4.38, 10.11], [-4.46, -2.6, 10.71], [-1.5, -2.6, 10.72], [-5.95, -4.34, 11.3], [-5.95, -0.86, 11.3], [-12.85, -5.87, 11.4], [-16.92, -9.76, 11.4], [-5.01, -5.87, 11.4], [-12.85, -9.75, 11.4], [-14.89, -7.81, 11.62], [-2.98, -1.48, 11.79], [-2.98, -3.73, 11.79], [-4.48, -4.39, 12.36], [-1.47, -0.81, 12.36], [-13.38, -4.39, 12.36], [-4.48, -0.81, 12.36], [-5.95, -6.94, 12.52], [-5.95, -8.68, 12.52], [-5.95, -3.48, 12.92], [-5.95, -1.73, 12.92], [-13.38, -6.02, 13.08], [-16.39, -9.6, 13.08], [-4.48, -6.02, 13.08], [-13.38, -9.6, 13.08], [-14.89, -8.94, 13.65], [-14.89, -6.68, 13.65], [-2.98, -2.6, 13.82], [-5.03, -4.54, 14.04], [-0.93, -0.67, 14.04], [-12.84, -4.54, 14.04], [-5.03, -0.67, 14.04], [-5.95, -6.07, 14.15], [-11.91, -9.56, 14.15], [-13.4, -7.81, 14.74], [-16.37, -7.81, 14.74], [-14.89, -9.56, 15.34], [-14.89, -6.07, 15.34], [-3.9, -0.67, 15.45], [-13.96, -4.54, 15.45], [-2.05, -0.67, 15.45], [-3.9, -4.54, 15.45], [-11.91, -2.6, 15.67], [-5.95, -6.68, 15.83], [-5.95, -8.94, 15.83], [-13.42, -9.6, 16.41], [-4.45, -6.02, 16.41], [-16.36, -9.6, 16.41], [-13.42, -6.02, 16.41], [-2.98, -1.73, 16.57], [-2.98, -3.48, 16.57], [-14.89, -8.68, 16.97], [-14.89, -6.94, 16.97], [-4.45, -0.81, 17.13], [-13.42, -4.39, 17.13], [-1.51, -0.81, 17.13], [-4.45, -4.39, 17.13], [-5.95, -3.73, 17.7], [-5.95, -1.48, 17.7], [-5.77, -7.81, 17.87], [-13.94, -9.77, 18.06], [-3.92, -5.86, 18.07], [-15.83, -9.76, 18.06], [-13.94, -5.85, 18.06], [-2.98, -0.85, 18.21], [-2.98, -4.33, 18.18], [-4.47, -2.6, 18.79], [-1.5, -2.59, 18.77], [-5.96, -4.35, 19.39], [-5.95, -0.86, 19.4], [-12.83, -5.87, 19.48], [-16.94, -9.75, 19.44], [-5.03, -5.87, 19.45], [-12.83, -9.75, 19.44], [-14.7, -7.8, 19.29], [-2.98, -1.5, 19.93], [-2.99, -3.68, 19.88], [-4.46, -4.42, 20.4], [-1.46, -0.75, 20.51], [-13.42, -4.4, 20.41], [-4.48, -0.82, 20.51], [-11.94, -6.94, 20.63], [-5.95, -8.64, 20.5], [-5.9, -3.52, 21.03], [-5.98, -1.74, 21.03], [-13.48, -6.07, 21.14], [-16.34, -9.5, 21.07], [-4.43, -6.11, 21.09], [-13.46, -9.53, 21.11], [-14.9, -8.62, 21.35], [-14.9, -7.0, 21.41], [-2.38, -2.48, 21.87], [-4.92, -4.71, 22.03], [-0.76, -0.46, 22.16], [-12.97, -4.63, 22.03], [-5.2, -0.58, 22.13], [-5.86, -6.22, 22.11], [-12.04, -9.54, 22.07], [-14.82, -8.59, 23.66], [-8.96, -2.91, 38.09], [-8.96, -5.21, 36.68], [-10.95, -4.05, 35.3], [-8.96, -2.86, 32.6], [-8.96, -5.17, 31.2], [-10.94, -4.01, 29.81], [-8.95, -2.68, 27.09], [-8.92, -5.13, 25.87], [-10.89, -4.05, 24.4], [-12.93, -2.91, 38.09], [-12.93, -5.21, 36.68], [-3.01, -4.05, 35.3], [-12.93, -2.86, 32.6], [-12.93, -5.17, 31.2], [-3.01, -4.01, 29.81], [-12.98, -2.84, 27.24], [-12.86, -5.04, 25.82], [-3.28, -4.34, 23.67], [-4.99, -2.91, 38.09], [-4.99, -5.21, 36.68], [-6.98, -4.05, 35.3], [-4.99, -2.86, 32.6], [-4.99, -5.17, 31.2], [-6.97, -4.01, 29.81], [-4.96, -2.8, 27.29], [-5.02, -5.04, 25.71], [-7.03, -4.02, 24.36], [-12.93, -9.85, 38.09], [-6.98, -1.74, 36.68], [-8.96, -0.58, 35.3], [-12.93, -9.81, 32.6], [-6.98, -1.7, 31.2], [-8.96, -0.54, 29.81], [-12.89, -9.82, 27.03], [-6.97, -1.65, 25.65], [-9.26, -0.89, 23.67], [-16.9, -9.85, 38.09], [-10.95, -1.74, 36.68], [-1.02, -0.58, 35.3], [-16.9, -9.81, 32.6], [-10.95, -1.7, 31.2], [-1.02, -0.54, 29.81], [-16.98, -9.91, 27.1], [-10.99, -1.7, 25.64], [-1.2, -0.68, 24.4], [-8.96, -9.85, 38.09], [-3.01, -1.74, 36.68], [-4.99, -0.58, 35.3], [-8.96, -9.81, 32.6], [-3.01, -1.7, 31.2], [-4.99, -0.54, 29.81], [-8.98, -9.72, 27.27], [-3.06, -1.76, 25.88], [-4.9, -0.6, 24.41], [-10.94, -6.38, 38.09], [-10.95, -8.69, 36.68], [-12.93, -7.52, 35.3], [-10.94, -6.33, 32.6], [-10.95, -8.64, 31.2], [-12.93, -7.48, 29.81], [-10.83, -6.35, 27.3], [-10.87, -8.56, 25.73], [-12.7, -7.12, 24.27], [-14.91, -6.38, 38.09], [-14.92, -8.69, 36.68], [-4.99, -7.52, 35.3], [-14.91, -6.33, 32.6], [-14.92, -8.64, 31.2], [-4.99, -7.48, 29.81], [-14.93, -6.01, 27.1], [-14.97, -8.48, 26.5], [-5.49, -7.76, 23.72], [-6.98, -6.38, 38.09], [-6.98, -8.69, 36.68], [-8.96, -7.52, 35.3], [-6.97, -6.33, 32.6], [-6.98, -8.64, 31.2], [-8.96, -7.48, 29.81], [-6.88, -6.34, 27.16], [-7.02, -8.69, 25.75], [-8.81, -7.34, 24.47]], "relaxed_positions_A": [[-7.69, -7.81, 6.71], [-8.93, -9.62, 7.31], [-8.94, -6.0, 7.31], [-9.78, -0.63, 7.47], [-8.1, -4.56, 7.48], [-8.1, -0.65, 7.48], [-9.78, -4.58, 7.48], [-5.89, -2.63, 7.57], [-11.89, -6.98, 7.94], [-5.94, -8.64, 7.94], [-7.4, -9.6, 8.24], [-10.45, -6.06, 8.22], [-10.45, -9.56, 8.22], [-7.41, -6.03, 8.24], [-8.94, -1.75, 8.55], [-8.94, -3.46, 8.55], [-8.94, -8.67, 8.83], [-8.94, -6.96, 8.83], [-10.45, -0.8, 9.06], [-7.42, -4.39, 9.06], [-7.42, -0.82, 9.06], [-10.45, -4.41, 9.06], [-11.91, -3.69, 9.63], [-11.91, -1.53, 9.63], [-5.9, -7.81, 10.08], [-8.0, -9.74, 9.97], [-9.86, -5.89, 9.96], [-9.86, -9.74, 9.96], [-8.01, -5.89, 9.97], [-8.93, -0.83, 10.11], [-8.93, -4.38, 10.11], [-10.41, -2.6, 10.71], [-7.45, -2.6, 10.72], [-11.91, -4.34, 11.3], [-11.91, -0.86, 11.3], [-6.89, -5.87, 11.4], [-10.97, -9.76, 11.4], [-10.97, -5.87, 11.4], [-6.9, -9.75, 11.4], [-8.93, -7.81, 11.62], [-8.93, -1.48, 11.79], [-8.93, -3.73, 11.79], [-10.44, -4.39, 12.36], [-7.43, -0.81, 12.36], [-7.43, -4.39, 12.36], [-10.44, -0.81, 12.36], [-11.91, -6.94, 12.52], [-11.91, -8.68, 12.52], [-11.91, -3.48, 12.92], [-11.91, -1.73, 12.92], [-7.43, -6.02, 13.08], [-10.44, -9.6, 13.08], [-10.44, -6.02, 13.08], [-7.43, -9.6, 13.08], [-8.93, -8.94, 13.65], [-8.93, -6.68, 13.65], [-8.93, -2.6, 13.82], [-10.98, -4.54, 14.04], [-6.88, -0.67, 14.04], [-6.88, -4.54, 14.04], [-10.98, -0.67, 14.04], [-11.91, -6.07, 14.15], [-5.95, -9.56, 14.15], [-7.44, -7.81, 14.74], [-10.42, -7.81, 14.74], [-8.93, -9.56, 15.34], [-8.93, -6.07, 15.34], [-9.86, -0.67, 15.45], [-8.0, -4.54, 15.45], [-8.0, -0.67, 15.45], [-9.86, -4.54, 15.45], [-5.95, -2.6, 15.67], [-11.91, -6.68, 15.83], [-11.91, -8.94, 15.83], [-7.46, -9.6, 16.41], [-10.4, -6.02, 16.41], [-10.4, -9.6, 16.41], [-7.46, -6.02, 16.41], [-8.93, -1.73, 16.57], [-8.93, -3.48, 16.57], [-8.93, -8.68, 16.97], [-8.93, -6.94, 16.97], [-10.4, -0.81, 17.13], [-7.46, -4.39, 17.13], [-7.46, -0.81, 17.13], [-10.4, -4.39, 17.13], [-11.91, -3.73, 17.7], [-11.91, -1.48, 17.7], [-11.69, -7.81, 17.88], [-8.0, -9.77, 18.08], [-9.87, -5.86, 18.11], [-9.87, -9.76, 18.09], [-8.0, -5.85, 18.09], [-8.94, -0.87, 18.18], [-8.94, -4.35, 18.22], [-10.44, -2.61, 18.85], [-7.45, -2.61, 18.8], [-11.92, -4.35, 19.43], [-11.92, -0.85, 19.4], [-6.9, -5.87, 19.51], [-10.98, -9.75, 19.51], [-10.98, -5.87, 19.57], [-6.9, -9.75, 19.48], [-8.61, -7.81, 19.4], [-8.95, -1.47, 19.87], [-8.94, -3.75, 19.94], [-10.45, -4.4, 20.57], [-7.47, -0.77, 20.4], [-7.42, -4.45, 20.52], [-10.43, -0.76, 20.42], [-5.96, -6.96, 20.53], [-11.94, -8.66, 20.57], [-11.96, -3.47, 21.06], [-11.89, -1.68, 21.06], [-7.45, -6.11, 21.25], [-10.44, -9.57, 21.21], [-10.46, -6.06, 21.33], [-7.44, -9.49, 21.2], [-8.93, -8.66, 21.48], [-8.94, -6.98, 21.54], [-8.34, -2.63, 21.84], [-11.2, -4.61, 22.2], [-6.91, -0.53, 22.01], [-6.71, -4.69, 22.18], [-10.94, -0.47, 22.05], [-12.06, -6.13, 22.23], [-5.89, -9.36, 22.11], [-10.54, -8.0, 22.88], [-13.64, -7.81, 6.71], [-14.89, -9.62, 7.31], [-14.89, -6.0, 7.31], [-3.82, -0.63, 7.47], [-14.05, -4.56, 7.48], [-2.14, -0.65, 7.48], [-3.83, -4.58, 7.48], [-11.84, -2.63, 7.57], [-5.94, -6.98, 7.94], [-11.89, -8.64, 7.94], [-13.36, -9.6, 8.24], [-4.5, -6.06, 8.22], [-16.41, -9.56, 8.22], [-13.36, -6.03, 8.24], [-2.98, -1.75, 8.55], [-2.99, -3.46, 8.55], [-14.89, -8.67, 8.83], [-14.89, -6.96, 8.83], [-4.49, -0.8, 9.06], [-13.38, -4.39, 9.06], [-1.47, -0.82, 9.06], [-4.49, -4.41, 9.06], [-5.96, -3.69, 9.63], [-5.96, -1.53, 9.63], [-11.86, -7.81, 10.08], [-13.96, -9.74, 9.97], [-3.91, -5.89, 9.96], [-15.82, -9.74, 9.96], [-13.96, -5.89, 9.97], [-2.98, -0.83, 10.11], [-2.98, -4.38, 10.11], [-4.46, -2.6, 10.71], [-1.5, -2.6, 10.72], [-5.95, -4.34, 11.3], [-5.95, -0.86, 11.3], [-12.85, -5.87, 11.4], [-16.92, -9.76, 11.4], [-5.01, -5.87, 11.4], [-12.85, -9.75, 11.4], [-14.89, -7.81, 11.62], [-2.98, -1.48, 11.79], [-2.98, -3.73, 11.79], [-4.48, -4.39, 12.36], [-1.47, -0.81, 12.36], [-13.38, -4.39, 12.36], [-4.48, -0.81, 12.36], [-5.95, -6.94, 12.52], [-5.95, -8.68, 12.52], [-5.95, -3.48, 12.92], [-5.95, -1.73, 12.92], [-13.38, -6.02, 13.08], [-16.39, -9.6, 13.08], [-4.48, -6.02, 13.08], [-13.38, -9.6, 13.08], [-14.89, -8.94, 13.65], [-14.89, -6.68, 13.65], [-2.98, -2.6, 13.82], [-5.03, -4.54, 14.04], [-0.93, -0.67, 14.04], [-12.84, -4.54, 14.04], [-5.03, -0.67, 14.04], [-5.95, -6.07, 14.15], [-11.91, -9.56, 14.15], [-13.4, -7.81, 14.74], [-16.37, -7.81, 14.74], [-14.89, -9.56, 15.34], [-14.89, -6.07, 15.34], [-3.9, -0.67, 15.45], [-13.96, -4.54, 15.45], [-2.05, -0.67, 15.45], [-3.9, -4.54, 15.45], [-11.91, -2.6, 15.67], [-5.95, -6.68, 15.83], [-5.95, -8.94, 15.83], [-13.42, -9.6, 16.41], [-4.45, -6.02, 16.41], [-16.36, -9.6, 16.41], [-13.42, -6.02, 16.41], [-2.98, -1.73, 16.57], [-2.98, -3.48, 16.57], [-14.89, -8.68, 16.97], [-14.89, -6.94, 16.97], [-4.45, -0.81, 17.13], [-13.42, -4.39, 17.13], [-1.51, -0.81, 17.13], [-4.45, -4.39, 17.13], [-5.95, -3.73, 17.7], [-5.95, -1.48, 17.7], [-5.73, -7.81, 17.88], [-13.95, -9.77, 18.06], [-3.92, -5.86, 18.07], [-15.83, -9.77, 18.07], [-13.95, -5.85, 18.07], [-2.98, -0.86, 18.2], [-2.98, -4.34, 18.18], [-4.48, -2.6, 18.83], [-1.49, -2.6, 18.8], [-5.96, -4.36, 19.41], [-5.96, -0.86, 19.4], [-12.84, -5.88, 19.5], [-16.95, -9.75, 19.45], [-5.04, -5.88, 19.47], [-12.83, -9.74, 19.45], [-14.64, -7.81, 19.34], [-2.98, -1.45, 19.9], [-2.99, -3.74, 19.87], [-4.46, -4.44, 20.43], [-1.47, -0.75, 20.49], [-13.43, -4.43, 20.42], [-4.47, -0.81, 20.51], [-11.94, -6.96, 20.62], [-5.96, -8.65, 20.5], [-5.92, -3.53, 21.05], [-5.98, -1.74, 21.04], [-13.47, -6.11, 21.16], [-16.36, -9.49, 21.09], [-4.44, -6.13, 21.12], [-13.46, -9.51, 21.12], [-14.91, -8.65, 21.37], [-14.91, -7.0, 21.43], [-2.49, -2.47, 21.85], [-4.94, -4.72, 22.07], [-0.8, -0.48, 22.14], [-12.94, -4.65, 22.05], [-5.19, -0.56, 22.12], [-5.89, -6.23, 22.14], [-12.04, -9.51, 22.14], [-14.79, -8.53, 23.68], [-8.92, -2.75, 38.17], [-8.92, -5.06, 36.76], [-10.91, -3.89, 35.38], [-8.92, -2.7, 32.68], [-8.92, -5.01, 31.29], [-10.9, -3.85, 29.89], [-8.9, -2.48, 27.16], [-8.85, -4.94, 26.08], [-10.83, -3.98, 24.46], [-12.89, -2.75, 38.17], [-12.89, -5.06, 36.76], [-2.97, -3.89, 35.38], [-12.89, -2.7, 32.68], [-12.89, -5.01, 31.29], [-2.97, -3.85, 29.89], [-12.92, -2.75, 27.3], [-12.78, -4.97, 25.93], [-3.33, -4.3, 23.69], [-4.95, -2.75, 38.17], [-4.95, -5.06, 36.76], [-6.94, -3.89, 35.38], [-4.95, -2.7, 32.68], [-4.95, -5.01, 31.29], [-6.93, -3.85, 29.89], [-4.94, -2.71, 27.37], [-4.93, -4.92, 25.87], [-6.98, -3.9, 24.45], [-12.89, -9.7, 38.17], [-6.94, -1.59, 36.76], [-8.92, -0.42, 35.38], [-12.89, -9.65, 32.68], [-6.94, -1.54, 31.29], [-8.92, -0.38, 29.89], [-12.85, -9.65, 27.07], [-6.86, -1.49, 25.76], [-9.34, -0.84, 23.67], [-16.86, -9.7, 38.17], [-10.91, -1.59, 36.76], [-0.98, -0.42, 35.38], [-16.86, -9.65, 32.68], [-10.91, -1.54, 31.29], [-0.98, -0.38, 29.89], [-16.98, -9.82, 27.11], [-11.01, -1.62, 25.68], [-1.22, -0.61, 24.45], [-8.92, -9.7, 38.17], [-2.97, -1.59, 36.76], [-4.95, -0.42, 35.38], [-8.92, -9.65, 32.68], [-2.97, -1.54, 31.29], [-4.95, -0.38, 29.89], [-8.94, -9.6, 27.36], [-3.02, -1.68, 26.0], [-4.81, -0.5, 24.44], [-10.9, -6.22, 38.17], [-10.91, -8.53, 36.76], [-12.89, -7.36, 35.38], [-10.9, -6.18, 32.68], [-10.91, -8.48, 31.29], [-12.89, -7.32, 29.89], [-10.78, -6.15, 27.46], [-10.81, -8.4, 25.87], [-12.65, -7.06, 24.35], [-14.87, -6.22, 38.17], [-14.88, -8.53, 36.76], [-4.95, -7.36, 35.38], [-14.87, -6.18, 32.68], [-14.88, -8.48, 31.29], [-4.95, -7.32, 29.89], [-14.84, -5.97, 27.19], [-14.97, -8.4, 26.5], [-5.54, -7.81, 23.73], [-6.94, -6.22, 38.17], [-6.94, -8.53, 36.76], [-8.92, -7.36, 35.38], [-6.93, -6.18, 32.68], [-6.94, -8.48, 31.29], [-8.92, -7.32, 29.89], [-6.78, -6.2, 27.31], [-7.04, -8.54, 25.87], [-8.79, -7.1, 24.67]], "largest_force_eV_per_A": 0.064}, "notes_on_the_results": {"warnings": ["Alone, the slab of MgB₇ has states deep in its gap, as a face that isn't fully reconstructed does. Its bare levels, the dipole and the work may therefore be far from a real surface's, and so may the line-up where the crystals hardly bond.", "The joined cell has rearranged, moving an atom of Mg in MgB₇ by 1.9 Å, and another search could end elsewhere.", "The crystals have begun to react or mix, and the values include that. These atoms have lost at least half of their shortest bonds to their own crystal, and are bonded to the other: 1 Mg of MgB₇ (from B to Te) and 1 Te of PtTe₂ (from Pt to B).", "Alone, the slab of MgB₇ has rearranged, moving an atom of Mg by 3.0 Å. Its bare levels are that slab's, and the work is measured against it."]}, "run_times": ["structure search with the learned potential PET-MAD and D3 (337 atoms): 1,174 s on 16 vCPUs (AMD EPYC).", "r²SCAN+rVV10 potentials and edges of a bulk crystal in our DFT code (32 atoms): 11 s on 16 vCPUs (Intel Xeon).", "HSE06 band edges of a bulk crystal in our DFT code (32 atoms): 22 s on 16 vCPUs (Intel Xeon).", "r²SCAN+rVV10 relaxation of a slab in our DFT code, 3 runs (81 to 337 atoms): 188 to 1,291 s each on 16 vCPUs (Intel Xeon).", "r²SCAN+rVV10 single point of a slab in our DFT code (337 atoms): 570 s on 60 vCPUs (Intel Xeon).", "r²SCAN+rVV10 single point of a slab in our DFT code, 2 runs (81 to 256 atoms): 266 to 365 s each on 16 vCPUs (Intel Xeon)."]}